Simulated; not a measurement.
{"formula": "TiO(SeO4)", "space_group": "Pnma", "property": "band gap", "method": {"name": "HSE06, without phonons or spin–orbit coupling, but for the values that name the coupling", "program": "dft", "known_error": "In our tests on 25 oxides of early transition metals to which it gave 2 to 4 eV, HSE06 missed the measured gap, mostly an edge of absorption, by 0.4 eV on average, and was usually too wide."}, "notes": ["Coordinates of k are in the reciprocal axes of the conventional cell."], "caution": "The crystal's structure or ground state is in some doubt; see the notes after the results.", "values": {"band_gap_eV": 3.85, "gap_type": "direct", "valence_top_at": "Γ", "conduction_bottom_at": "Γ", "least_direct_gap_eV": 3.85, "band_gap_with_spin_orbit_eV": 3.85}, "structure": {"cell": {"a": 11.47, "b": 5.398, "c": 6.745}, "sites": [["Ti", "4c", 0.0528, 0.25, 0.1485], ["Se", "4c", 0.3455, 0.25, 0.977], ["O", "4a", 0, 0, 0], ["O", "4c", 0.2037, 0.25, 0.0048], ["O", "4c", 0.4019, 0.25, 0.2004], ["O", "8d", 0.119, 0.0025, 0.3605]], "relaxed_in": "r²SCAN", "starting_structure": "a guess, made by putting other elements into another crystal's structure, and relaxing or resizing it with learned potentials"}, "ground_state": {"method": "r²SCAN", "program": "dft", "energy_above_hull_meV_per_atom": 38, "band_gap_eV": 2.73, "magnetic_order": "none"}, "notes_on_the_results": {"notes": ["The valence bands are as high at the zone-boundary point k = (0.5, 0, 0.5), to within 0.01 eV.", "Spin–orbit coupling doesn't change the gap in r²SCAN on this structure, and so is taken not to change HSE06's.", "The remaining notes are on the crystal's structure and ground state.", "Another structure of this formula, one built by analogy with a form of TiSO₅, in space group C2/c, lies 19 meV per atom below the crystal."]}, "run_times": {"this_property": ["HSE06 single point with band energies (28 atoms, 30 k-points, bands at 8 k-points): 32 s on 16 vCPUs (AMD EPYC).", "r²SCAN+SOC single point with band energies (28 atoms, 24 k-points, with a search for the band edges over many further k-points): 23 s on 16 vCPUs (AMD EPYC).", "Together these used 15 vCPU-minutes.", "Of these, the runs added for a study of the band edges with spin–orbit coupling (methods run: r²SCAN+SOC) used 6.1 vCPU-minutes.", "A calculation may also rest on runs that weren't added for it."]}}